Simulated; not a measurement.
{"formula": "ScNi5Al2", "space_group": "I4/mmm", "property": "plasma frequency and Fermi velocity", "method": {"name": "r²SCAN", "program": "The DFT code and BoltzTraP2 26.3.1", "known_error": "In our tests on 28 metals, its plasma frequencies missed the measured ones by 13% in the median and were mostly too high, most of all in the magnets Fe and FeSn, at 1.7 and 2.6 times the measured."}, "notes": ["BoltzTraP2 interpolated the bands from 210 irreducible k-points. The sums over the Fermi surface are at 300 K, without spin–orbit coupling. The plasma frequency is Drude's, unscreened. All electrons are taken to have one mean free path λ, which isn't calculated. Correlations that make electrons heavier are left out."], "structure": {"cell": {"a": 3.794, "c": 13.463}, "sites": [["Sc", "2a", 0, 0, 0], ["Ni", "2b", 0, 0, 0.5], ["Ni", "8g", 0, 0.5, 0.1358], ["Al", "4e", 0, 0, 0.2519]], "relaxed_in": "r²SCAN", "starting_structure": "a guess, made by putting other elements into a structure that a learned potential had relaxed, and scaling its cell"}, "values": {"plasma_frequency_eV": 3.47, "rms_fermi_velocity_1e5_m_per_s": 4.1, "resistivity_times_mean_free_path_1e-16_ohm_m2": 18.3, "lowest_plasma_frequency_eV": 3.24, "highest_plasma_frequency_eV": 3.59, "resistivity_times_mean_free_path_along_best_axis_1e-16_ohm_m2": 16.7, "resistivity_times_mean_free_path_along_worst_axis_1e-16_ohm_m2": 22.4}, "ground_state": {"method": "r²SCAN", "program": "dft", "energy_above_hull_meV_per_atom": 21, "magnetic_order": "none"}, "notes_on_the_results": {"notes": ["The plasma frequency is 3.59 eV in the ab plane and 3.24 along c, with a root mean square of 3.47. On their own k-mesh, these sums have 0.33 states per eV and atom at the Fermi level.", "The resistivity times λ is 16.7 × 10⁻¹⁶ Ω m² in the ab plane and 22.4 along c, with a harmonic mean of 18.3."]}, "run_times": {"this_property": ["r²SCAN single point with band energies, 2 runs (8 atoms, 512 k-points): 13 s (bands at 87 k-points) and 19 s (bands at 210 k-points) on 4 vCPUs (AMD EPYC).", "r²SCAN single point with band energies (8 atoms, 512 k-points, bands at 320 k-points): 11 s on 16 vCPUs (AMD EPYC).", "BoltzTraP2, band interpolation and Boltzmann transport, 2 runs (8 atoms, 6 bands): 7 s (87 irreducible k-points) and 8 s (210 irreducible k-points) on 4 vCPUs (AMD EPYC).", "Together these used 6.1 vCPU-minutes."]}}